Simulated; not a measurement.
{"material": "amorphous Si₆₀Ta₂₆Y₁₄ oxynitride with 12% N", "family": "silicate, aluminate and oxynitride glasses", "design": {"Al": 0, "Mg": 0, "Sr": 0, "La": 0, "Y": 14, "Sc": 0, "Ta": 26, "Ti": 0, "nitrogen": 12}, "nominal_atomic_percent": {"Si": 20.39, "Ta": 8.83, "Y": 4.76, "O": 58.1, "N": 7.92}, "method": "One small cell of this glass, which a learned potential quenched from the melt. r²SCAN in the DFT code relaxed the atoms without spin, in a cell whose volume the potential had set, and HSE06 was run on the result. A gap lies between a cell's highest filled and lowest empty levels at Γ, so tail and defect states count. The formation energy is from the elements' crystals and O₂ and N₂ molecules, with no correction. The quench is many orders of magnitude faster than any real melt's, and the glass has no hydrogen or pores, so a deposited film may be denser or lighter. This composition may crystallise, unmix or lose nitrogen when it is really melted.", "check_against_measurements": "None of these values has been checked against measurements.", "atoms_in_the_cell": {"N": 7, "O": 47, "Si": 17, "Ta": 7, "Y": 4}, "shows_crystalline_order": false, "formation_energy_ev_per_atom": -2.753, "r2scan_gap_ev": 3.063, "hse06_gap_ev": 4.061, "relaxation": {"converged": true, "steps": 8, "energy_change_ev": -0.241, "largest_force_left_ev_per_angstrom": 0.06}, "structure_from_the_learned_potential": {"cubic_cell_side_angstrom": 10.62, "positions_angstrom": {"N": [[8.978, 7.549, 4.125], [4.721, 3.909, 2.448], [5.11, 0.982, 8.353], [0.015, 9.882, 3.291], [7.577, 9.069, 0.254], [10.144, 2.26, 3.226], [10.144, 0.383, 7.895]], "O": [[6.465, 3.3, 8.706], [1.268, 4.571, 5.169], [6.822, 4.802, 0.209], [9.047, 3.069, 8.878], [5.817, 6.741, 1.714], [3.368, 2.749, 9.62], [5.898, 8.867, 6.559], [9.158, 0.496, 1.433], [3.514, 5.357, 9.404], [5.986, 1.391, 3.929], [8.78, 6.734, 9.83], [2.772, 5.692, 3.121], [6.633, 0.156, 1.952], [2.149, 9.25, 1.648], [5.568, 3.182, 6.318], [2.583, 1.171, 7.666], [9.159, 3.35, 0.904], [7.993, 8.352, 7.861], [10.525, 8.296, 8.326], [4.066, 7.647, 5.188], [10.207, 2.948, 6.184], [2.309, 3.083, 3.235], [9.97, 4.982, 3.044], [1.55, 9.614, 6.717], [9.197, 6.217, 7.248], [1.726, 1.3, 5.267], [7.658, 1.012, 10.072], [3.885, 5.003, 5.546], [3.726, 0.868, 1.907], [8.241, 6.308, 1.871], [6.135, 5.702, 6.9], [6.191, 2.39, 0.804], [6.267, 5.316, 4.424], [1.119, 0.94, 1.415], [1.727, 7.921, 4.009], [7.667, 3.718, 2.876], [2.405, 4.251, 0.892], [3.792, 10.322, 5.665], [0.11, 7.419, 2.048], [8.117, 10.221, 4.139], [3.012, 0.205, 10.15], [5.627, 9.385, 4.027], [7.411, 1.424, 7.054], [9.727, 9.255, 5.919], [1.184, 4.224, 9.044], [5.985, 7.37, 9.534], [1.693, 6.631, 6.562]], "Si": [[2.492, 0.135, 1.081], [5.441, 4.739, 5.766], [9.261, 3.586, 2.516], [4.781, 9.061, 5.406], [6.651, 10.535, 3.593], [3.553, 1.264, 8.972], [9.415, 9.187, 4.326], [1.067, 8.598, 2.719], [9.538, 6.593, 2.838], [6.016, 2.174, 7.568], [7.804, 0.012, 0.744], [0.022, 9.544, 7.254], [2.436, 0.275, 6.338], [9.178, 7.39, 8.406], [3.008, 4.299, 2.384], [2.547, 4.165, 9.874], [10.429, 0.734, 2.38]], "Ta": [[9.239, 1.889, 7.452], [2.598, 6.428, 4.967], [6.324, 5.084, 2.466], [7.256, 7.244, 0.349], [7.688, 3.051, 10.324], [0.941, 2.841, 4.536], [5.188, 1.98, 2.283]], "Y": [[0.445, 5.002, 7.214], [7.524, 7.233, 5.974], [5.501, 5.33, 8.98], [6.405, 9.598, 8.634]]}}, "structure_relaxed_by_dft": {"cubic_cell_side_angstrom": 10.62, "positions_angstrom": {"N": [[8.971, 7.57, 4.103], [4.705, 3.892, 2.382], [5.087, 0.964, 8.352], [0.025, 9.885, 3.274], [7.607, 9.098, 0.239], [10.167, 2.285, 3.195], [10.08, 0.372, 7.9]], "O": [[6.415, 3.284, 8.723], [1.266, 4.554, 5.153], [6.819, 4.753, 0.229], [9.027, 3.073, 8.866], [5.818, 6.716, 1.668], [3.347, 2.679, 9.728], [5.909, 8.869, 6.589], [9.177, 0.506, 1.427], [3.529, 5.269, 9.409], [5.982, 1.412, 3.913], [8.813, 6.743, 9.828], [2.789, 5.674, 3.144], [6.657, 0.143, 1.976], [2.179, 9.232, 1.664], [5.542, 3.179, 6.313], [2.548, 1.203, 7.704], [9.144, 3.343, 0.883], [8.018, 8.371, 7.865], [10.548, 8.301, 8.323], [4.053, 7.697, 5.208], [10.211, 2.885, 6.162], [2.32, 3.063, 3.227], [9.971, 5.0, 3.028], [1.541, 9.641, 6.717], [9.218, 6.234, 7.257], [1.748, 1.296, 5.264], [7.634, 0.999, 10.071], [3.883, 5.053, 5.614], [3.743, 0.862, 1.867], [8.206, 6.331, 1.873], [6.18, 5.683, 6.882], [6.203, 2.356, 0.799], [6.204, 5.332, 4.393], [1.146, 0.933, 1.401], [1.686, 7.887, 4.013], [7.666, 3.754, 2.861], [2.333, 4.255, 0.899], [3.82, 10.359, 5.747], [0.098, 7.433, 2.022], [8.139, 10.261, 4.173], [3.013, 0.125, 10.133], [5.642, 9.414, 4.071], [7.37, 1.402, 7.057], [9.734, 9.249, 5.916], [1.198, 4.15, 9.009], [6.021, 7.409, 9.543], [1.669, 6.604, 6.547]], "Si": [[2.499, 0.102, 1.062], [5.434, 4.745, 5.773], [9.259, 3.608, 2.491], [4.789, 9.098, 5.445], [6.669, 10.566, 3.622], [3.538, 1.248, 8.999], [9.428, 9.198, 4.321], [1.071, 8.585, 2.708], [9.524, 6.614, 2.811], [5.986, 2.17, 7.564], [7.816, 0.036, 0.757], [0.017, 9.547, 7.254], [2.438, 0.306, 6.372], [9.2, 7.404, 8.406], [2.981, 4.301, 2.372], [2.529, 4.112, 9.891], [10.456, 0.744, 2.367]], "Ta": [[9.206, 1.873, 7.426], [2.61, 6.449, 4.984], [6.298, 5.102, 2.445], [7.304, 7.285, 0.324], [7.694, 3.065, 10.284], [0.959, 2.836, 4.532], [5.19, 1.977, 2.249]], "Y": [[0.448, 4.969, 7.216], [7.54, 7.244, 5.995], [5.502, 5.36, 8.998], [6.438, 9.624, 8.653]]}}, "run_times": ["a learned potential's quench at 7 K/ps in LAMMPS, 4 melts to a run, 4 runs (400 to 401 atoms): 3,691 to 4,329 s each on 4 vCPUs (AMD EPYC).", "a learned potential's quench of 6 small cells in LAMMPS (82 atoms): 302 s on 4 vCPUs (AMD EPYC).", "r²SCAN relaxation, 6 runs (77 to 82 atoms): 64 to 81 s each on 16 vCPUs (Intel Xeon).", "r²SCAN single point, 6 runs (77 to 82 atoms): 7 to 13 s each on 16 vCPUs (Intel Xeon).", "HSE06 single point, 6 runs (77 to 82 atoms): 19 to 30 s each on 16 vCPUs (Intel Xeon)."]}